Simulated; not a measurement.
{"series": "Thermal ALD from Ir(acac)3 and SiH4", "what_changes": "the film or its face", "about": "These values are gathered from the members' own records, and the series may have further members that aren't given here. A pair of members is compared in the methods that have both. The methods disagree on it if two put it in opposite orders, each by more than any stated margin, and it's otherwise too close to tell if one is within that margin. Signs are counted likewise. A percentage is null where the mean size is within the margin. Agreement between methods doesn't show that they're right.", "quantities": [{"quantity": "the lowest temperature at which one dose of the precursor by itself leaves a C atom a nm² in broken ligands, in K", "methods_and_checks": ["Our own mean-field simulations of thermal ALD on one face of the film, every 25 °C from 50 to 650 °C, with rate constants from plane-wave DFT: rev-vdW-DF2's structures and vibrations, and each functional's single points. Doses are 10 Pa of the precursor for 2 s and 100 Pa of each co-reactant for 10 s. optB88-vdW is close kin to rev-vdW-DF2, and RPBE has no dispersion, which can give a molecule a false barrier to landing. The model has only the film's own surface and buries free carbon only where a quantity says so, so it can miss the decomposition that ends a real window. It assumes that by-products never return, so that an uphill cycle can run, that a dose of Si or B limits itself, and that just one layer of a compound film can react in a cycle, and mixes freely. It also assumes that H and a co-reactant's own species don't crowd the precursor's, though in DFT's layers they do. Many windows rest on that, so a note gives rev-vdW-DF2's value with shared crowding where it differs. Each cycle has its own list of steps, whose choice can change a carbon-bearing precursor's growth hundreds of times, and decide whether there is any. A full layer can jam, since a step's products need their whole size in it, which can give a false lack of growth. Growth can be very sensitive to those sizes: making one residue 7% smaller cut one cycle's a hundredfold, and giving fragments that differ only in H their own sizes, in place of one, moved some onsets by over 200 K, in several functionals alike. Growth counts as the film's where it's near its composition, the precursor doesn't go on depositing with its residues, and no one foreign solid stays favoured, with over one atom a nm² of its foreign elements on the face, through all the doses (in unlimited growth, the precursor's) of the last cycle, or of most of the last ones where they swing. One usually is after some dose, so a real film may be impure. Growth doesn't count as self-limited where a longer dose of the precursor, or of a co-reactant with Al or Zn, was found to raise the deposit steeply, to several layers. All four functionals put every checked deposition from a halide, a carbonyl or RuO4 too far uphill, by about half of its enthalpy's mean size, so a lack of growth, or etching, may be false even where they agree. This model missed our pass mark against published processes (70% of each outcome right, and temperatures within 50 K, better than guessing their median and 75% in order). So did an earlier version, whose cases guided its changes. It ran at its own doses, on flat faces, and is fitted to no case, but wasn't built blind to any. Growth counted, self-limited or not, at any temperature that the paper tried, unless one foreign solid stayed favoured. The figures are rev-vdW-DF2's. Its new cases are too few for a pass. Of 6 processes that grew the metal, it grew it in 3, but all of those are just old cases with one more dose. In 6 that grew an oxide or a nitride, it grew no metal, but nothing else either. For 7 precursors, its temperatures of decomposition were a mean 219 K from the published ones (42% of the absolute temperature; +162 K with its sign), or 120 K (23%; +40 K) if their carbon can become graphite, against 85 K for guessing their median. Many of the published ones are only upper bounds, and one is disputed. On the old cases, which are no test of the changes, it grew the metal in 19 of the 24 that did (RPBE in 4, and rev-vdW-DF2 in 2 if every adsorbate crowds every other), and wrongly in 3 of the 11 that didn't. It was off by 78 K (16%; +58 K) in 18 lowest reported temperatures of growth, against 47 K for guessing, and by 267 K (50%; +255 K) in 8 of decomposition, or 126 K (24%; +37 K) with graphite, against 86 K. Temperatures outside 50 to 650 °C count as those ends, and without graphite 9 of the 15 precursors didn't decompose below 650 °C. Most of the processes that grew the metal burn the ligands of Ru, Rh or Ir, and none confirms the model's growth from a chloride, or of a silicide or an aluminide. The model also missed our pass mark on published processes for Co, Cu, Ni, Pt, W and four nitrides, with no silicide or aluminide among them. They were listed beforehand, but the model was then changed after runs on closely related cycles, and a few weren't calculated. In rev-vdW-DF2 it grew the metal in 13 of 15 that did (7 if every adsorbate crowds every other, and 4 in RPBE), though two of those were only a Cu precursor's own decomposition. The count stayed at 13 until more of nitrogen's steps were added, which made it 14, but that came after these results had been seen, so the gain is no test. It grew the metal in just 2 of 12 more that had been set aside as poorer tests. It grew a conducting nitride in 2 of 10 that did, and only from 450 °C. Of 28 that gave an oxide, another nitride or nothing, it wrongly grew the conductor in 11 (4 with that crowding), and nothing in 14. With O₂ or O₃ as the only co-reactant, all 12 processes of Co, Cu, Ni and W really gave oxides, but it gave the metal in 7. It was off by a mean 122 K (23% of the absolute temperature; +89 K with its sign) in 11 lowest reported temperatures of growth, most of all on the nitrides, against 79 K for guessing their median. In 11 temperatures of decomposition, many only bounds and none on Cu or Ni, it was off by 264 K (51%; +264 K), or 135 K (26%; +84 K) with graphite, against 66 K. Those figures count as 650 °C the 2 that didn't grow below that, and the 7 that didn't decompose (1 with graphite)."], "members": [{"member": "Ir(100)", "note": "None up to 923 K in RPBE. Perhaps lower in rev-vdW-DF2, r²SCAN+rVV10 and optB88-vdW. The precursor's carbon has no sink in the model's main runs, so any that stays shuts the face, and limits the growth by assumption. A lack of deposition by the precursor alone, or a window's upper end, is therefore no sign that it's stable. In the other limit, if its carbon can also become graphite with no barrier, which may be too easy, the precursor alone first goes on depositing at 250 °C in rev-vdW-DF2. Only bare C atoms and chains become graphite, so any other fragments can jam the face, and delay that by over 100 K. Near or below the simulated amounts of C*, DFT's layers rebuild the face or react, so their saturation is unsure, and a real face may go on reacting.", "rev-vdW-DF2": 323.0, "r²SCAN+rVV10": 323.0, "optB88-vdW": 323.0}, {"member": "Ir(111)", "note": "None up to 923 K in RPBE. Perhaps lower in rev-vdW-DF2, r²SCAN+rVV10 and optB88-vdW. The precursor's carbon has no sink in the model's main runs, so any that stays shuts the face, and limits the growth by assumption. A lack of deposition by the precursor alone, or a window's upper end, is therefore no sign that it's stable. In the other limit, if its carbon can also become graphite with no barrier, which may be too easy, the precursor alone first goes on depositing at 225 °C in rev-vdW-DF2. Only bare C atoms and chains become graphite, so any other fragments can jam the face, and delay that by over 100 K.", "rev-vdW-DF2": 323.0, "r²SCAN+rVV10": 323.0, "optB88-vdW": 323.0}, {"member": "Ir(211)", "note": "None up to 923 K in RPBE. Perhaps lower in rev-vdW-DF2, r²SCAN+rVV10 and optB88-vdW. In the model all sites are alike, and each fragment and top has the best place that was found, so on this face every site can act as the step's edge, and the terraces have no paths of their own. The precursor's carbon has no sink in the model's main runs, so any that stays shuts the face, and limits the growth by assumption. A lack of deposition by the precursor alone, or a window's upper end, is therefore no sign that it's stable. In the other limit, if its carbon can also become graphite with no barrier, which may be too easy, the precursor alone first goes on depositing at 250 °C in rev-vdW-DF2. Only bare C atoms and chains become graphite, so any other fragments can jam the face, and delay that by over 100 K.", "rev-vdW-DF2": 323.0, "r²SCAN+rVV10": 323.0, "optB88-vdW": 323.0}, {"member": "IrSi(011)", "note": "None up to 923 K in RPBE. Any metal from the precursor by itself grows at this compound face's rates, though it would soon cover the face, so such growth may be false. The precursor's carbon has no sink in the model's main runs, so any that stays shuts the face, and limits the growth by assumption. A lack of deposition by the precursor alone, or a window's upper end, is therefore no sign that it's stable. In the other limit, if its carbon can also become graphite with no barrier, which may be too easy, the precursor alone first goes on depositing at 250 °C in rev-vdW-DF2. Only bare C atoms and chains become graphite, so any other fragments can jam the face, and delay that by over 100 K.", "rev-vdW-DF2": 373.0, "r²SCAN+rVV10": 348.0, "optB88-vdW": 423.0}], "agreement": {"margin": 25.0, "all methods": {"on_each_member's_sign": {"agree": 4, "disagree": 0}, "on_each_pair's_order": {"agree": 0, "disagree": 0, "too_close_to_tell": 6}}, "r²SCAN+rVV10 against rev-vdW-DF2": {"on_each_member's_sign": {"agree": 4, "disagree": 0}, "on_each_pair's_order": {"agree": 0, "disagree": 0, "too_close_to_tell": 6}, "mean_difference": -6.25, "mean_absolute_difference_as_percent_of_the_mean_size": 1.9, "mean_absolute_difference_in_changes_between_members_as_percent_of_their_mean_size": null}, "optB88-vdW against rev-vdW-DF2": {"on_each_member's_sign": {"agree": 4, "disagree": 0}, "on_each_pair's_order": {"agree": 3, "disagree": 0, "too_close_to_tell": 3}, "mean_difference": 12.5, "mean_absolute_difference_as_percent_of_the_mean_size": 3.7, "mean_absolute_difference_in_changes_between_members_as_percent_of_their_mean_size": null}}}, {"quantity": "the lowest temperature at which the precursor by itself goes on depositing if its carbon can also become graphite with no barrier, in K", "methods_and_checks": ["Our own mean-field simulations of thermal ALD on one face of the film, every 25 °C from 50 to 650 °C, with rate constants from plane-wave DFT: rev-vdW-DF2's structures and vibrations, and each functional's single points. Doses are 10 Pa of the precursor for 2 s and 100 Pa of each co-reactant for 10 s. optB88-vdW is close kin to rev-vdW-DF2, and RPBE has no dispersion, which can give a molecule a false barrier to landing. The model has only the film's own surface and buries free carbon only where a quantity says so, so it can miss the decomposition that ends a real window. It assumes that by-products never return, so that an uphill cycle can run, that a dose of Si or B limits itself, and that just one layer of a compound film can react in a cycle, and mixes freely. It also assumes that H and a co-reactant's own species don't crowd the precursor's, though in DFT's layers they do. Many windows rest on that, so a note gives rev-vdW-DF2's value with shared crowding where it differs. Each cycle has its own list of steps, whose choice can change a carbon-bearing precursor's growth hundreds of times, and decide whether there is any. A full layer can jam, since a step's products need their whole size in it, which can give a false lack of growth. Growth can be very sensitive to those sizes: making one residue 7% smaller cut one cycle's a hundredfold, and giving fragments that differ only in H their own sizes, in place of one, moved some onsets by over 200 K, in several functionals alike. Growth counts as the film's where it's near its composition, the precursor doesn't go on depositing with its residues, and no one foreign solid stays favoured, with over one atom a nm² of its foreign elements on the face, through all the doses (in unlimited growth, the precursor's) of the last cycle, or of most of the last ones where they swing. One usually is after some dose, so a real film may be impure. Growth doesn't count as self-limited where a longer dose of the precursor, or of a co-reactant with Al or Zn, was found to raise the deposit steeply, to several layers. All four functionals put every checked deposition from a halide, a carbonyl or RuO4 too far uphill, by about half of its enthalpy's mean size, so a lack of growth, or etching, may be false even where they agree. This model missed our pass mark against published processes (70% of each outcome right, and temperatures within 50 K, better than guessing their median and 75% in order). So did an earlier version, whose cases guided its changes. It ran at its own doses, on flat faces, and is fitted to no case, but wasn't built blind to any. Growth counted, self-limited or not, at any temperature that the paper tried, unless one foreign solid stayed favoured. The figures are rev-vdW-DF2's. Its new cases are too few for a pass. Of 6 processes that grew the metal, it grew it in 3, but all of those are just old cases with one more dose. In 6 that grew an oxide or a nitride, it grew no metal, but nothing else either. For 7 precursors, its temperatures of decomposition were a mean 219 K from the published ones (42% of the absolute temperature; +162 K with its sign), or 120 K (23%; +40 K) if their carbon can become graphite, against 85 K for guessing their median. Many of the published ones are only upper bounds, and one is disputed. On the old cases, which are no test of the changes, it grew the metal in 19 of the 24 that did (RPBE in 4, and rev-vdW-DF2 in 2 if every adsorbate crowds every other), and wrongly in 3 of the 11 that didn't. It was off by 78 K (16%; +58 K) in 18 lowest reported temperatures of growth, against 47 K for guessing, and by 267 K (50%; +255 K) in 8 of decomposition, or 126 K (24%; +37 K) with graphite, against 86 K. Temperatures outside 50 to 650 °C count as those ends, and without graphite 9 of the 15 precursors didn't decompose below 650 °C. Most of the processes that grew the metal burn the ligands of Ru, Rh or Ir, and none confirms the model's growth from a chloride, or of a silicide or an aluminide. The model also missed our pass mark on published processes for Co, Cu, Ni, Pt, W and four nitrides, with no silicide or aluminide among them. They were listed beforehand, but the model was then changed after runs on closely related cycles, and a few weren't calculated. In rev-vdW-DF2 it grew the metal in 13 of 15 that did (7 if every adsorbate crowds every other, and 4 in RPBE), though two of those were only a Cu precursor's own decomposition. The count stayed at 13 until more of nitrogen's steps were added, which made it 14, but that came after these results had been seen, so the gain is no test. It grew the metal in just 2 of 12 more that had been set aside as poorer tests. It grew a conducting nitride in 2 of 10 that did, and only from 450 °C. Of 28 that gave an oxide, another nitride or nothing, it wrongly grew the conductor in 11 (4 with that crowding), and nothing in 14. With O₂ or O₃ as the only co-reactant, all 12 processes of Co, Cu, Ni and W really gave oxides, but it gave the metal in 7. It was off by a mean 122 K (23% of the absolute temperature; +89 K with its sign) in 11 lowest reported temperatures of growth, most of all on the nitrides, against 79 K for guessing their median. In 11 temperatures of decomposition, many only bounds and none on Cu or Ni, it was off by 264 K (51%; +264 K), or 135 K (26%; +84 K) with graphite, against 66 K. Those figures count as 650 °C the 2 that didn't grow below that, and the 7 that didn't decompose (1 with graphite)."], "members": [{"member": "Ir(100)", "note": "No temperature can be given in RPBE. With shared crowding, 498 K. The precursor's carbon has no sink in the model's main runs, so any that stays shuts the face, and limits the growth by assumption. A lack of deposition by the precursor alone, or a window's upper end, is therefore no sign that it's stable. In the other limit, if its carbon can also become graphite with no barrier, which may be too easy, the precursor alone first goes on depositing at 250 °C in rev-vdW-DF2. Only bare C atoms and chains become graphite, so any other fragments can jam the face, and delay that by over 100 K. Near or below the simulated amounts of C*, DFT's layers rebuild the face or react, so their saturation is unsure, and a real face may go on reacting.", "rev-vdW-DF2": 523.0, "r²SCAN+rVV10": 548.0, "optB88-vdW": 523.0}, {"member": "Ir(111)", "note": "No temperature can be given in RPBE. The precursor's carbon has no sink in the model's main runs, so any that stays shuts the face, and limits the growth by assumption. A lack of deposition by the precursor alone, or a window's upper end, is therefore no sign that it's stable. In the other limit, if its carbon can also become graphite with no barrier, which may be too easy, the precursor alone first goes on depositing at 225 °C in rev-vdW-DF2. Only bare C atoms and chains become graphite, so any other fragments can jam the face, and delay that by over 100 K.", "rev-vdW-DF2": 498.0, "r²SCAN+rVV10": 548.0, "optB88-vdW": 498.0}, {"member": "Ir(211)", "note": "No temperature can be given in RPBE. In the model all sites are alike, and each fragment and top has the best place that was found, so on this face every site can act as the step's edge, and the terraces have no paths of their own. The precursor's carbon has no sink in the model's main runs, so any that stays shuts the face, and limits the growth by assumption. A lack of deposition by the precursor alone, or a window's upper end, is therefore no sign that it's stable. In the other limit, if its carbon can also become graphite with no barrier, which may be too easy, the precursor alone first goes on depositing at 250 °C in rev-vdW-DF2. Only bare C atoms and chains become graphite, so any other fragments can jam the face, and delay that by over 100 K.", "rev-vdW-DF2": 523.0, "r²SCAN+rVV10": 548.0, "optB88-vdW": 498.0}, {"member": "IrSi(011)", "note": "No temperature can be given in RPBE. Any metal from the precursor by itself grows at this compound face's rates, though it would soon cover the face, so such growth may be false. The precursor's carbon has no sink in the model's main runs, so any that stays shuts the face, and limits the growth by assumption. A lack of deposition by the precursor alone, or a window's upper end, is therefore no sign that it's stable. In the other limit, if its carbon can also become graphite with no barrier, which may be too easy, the precursor alone first goes on depositing at 250 °C in rev-vdW-DF2. Only bare C atoms and chains become graphite, so any other fragments can jam the face, and delay that by over 100 K.", "rev-vdW-DF2": 523.0, "r²SCAN+rVV10": 598.0, "optB88-vdW": 623.0}], "agreement": {"margin": 25.0, "all methods": {"on_each_member's_sign": {"agree": 4, "disagree": 0}, "on_each_pair's_order": {"agree": 0, "disagree": 0, "too_close_to_tell": 6}}, "r²SCAN+rVV10 against rev-vdW-DF2": {"on_each_member's_sign": {"agree": 4, "disagree": 0}, "on_each_pair's_order": {"agree": 0, "disagree": 0, "too_close_to_tell": 6}, "mean_difference": 43.8, "mean_absolute_difference_as_percent_of_the_mean_size": 8.5, "mean_absolute_difference_in_changes_between_members_as_percent_of_their_mean_size": null}, "optB88-vdW against rev-vdW-DF2": {"on_each_member's_sign": {"agree": 4, "disagree": 0}, "on_each_pair's_order": {"agree": 0, "disagree": 0, "too_close_to_tell": 6}, "mean_difference": 18.8, "mean_absolute_difference_as_percent_of_the_mean_size": 6.0, "mean_absolute_difference_in_changes_between_members_as_percent_of_their_mean_size": null}}}, {"quantity": "the width of the film's window of self-limited growth up to 400 °C, in K (25 for each temperature in it)", "methods_and_checks": ["Our own mean-field simulations of thermal ALD on one face of the film, every 25 °C from 50 to 650 °C, with rate constants from plane-wave DFT: rev-vdW-DF2's structures and vibrations, and each functional's single points. Doses are 10 Pa of the precursor for 2 s and 100 Pa of each co-reactant for 10 s. optB88-vdW is close kin to rev-vdW-DF2, and RPBE has no dispersion, which can give a molecule a false barrier to landing. The model has only the film's own surface and buries free carbon only where a quantity says so, so it can miss the decomposition that ends a real window. It assumes that by-products never return, so that an uphill cycle can run, that a dose of Si or B limits itself, and that just one layer of a compound film can react in a cycle, and mixes freely. It also assumes that H and a co-reactant's own species don't crowd the precursor's, though in DFT's layers they do. Many windows rest on that, so a note gives rev-vdW-DF2's value with shared crowding where it differs. Each cycle has its own list of steps, whose choice can change a carbon-bearing precursor's growth hundreds of times, and decide whether there is any. A full layer can jam, since a step's products need their whole size in it, which can give a false lack of growth. Growth can be very sensitive to those sizes: making one residue 7% smaller cut one cycle's a hundredfold, and giving fragments that differ only in H their own sizes, in place of one, moved some onsets by over 200 K, in several functionals alike. Growth counts as the film's where it's near its composition, the precursor doesn't go on depositing with its residues, and no one foreign solid stays favoured, with over one atom a nm² of its foreign elements on the face, through all the doses (in unlimited growth, the precursor's) of the last cycle, or of most of the last ones where they swing. One usually is after some dose, so a real film may be impure. Growth doesn't count as self-limited where a longer dose of the precursor, or of a co-reactant with Al or Zn, was found to raise the deposit steeply, to several layers. All four functionals put every checked deposition from a halide, a carbonyl or RuO4 too far uphill, by about half of its enthalpy's mean size, so a lack of growth, or etching, may be false even where they agree. This model missed our pass mark against published processes (70% of each outcome right, and temperatures within 50 K, better than guessing their median and 75% in order). So did an earlier version, whose cases guided its changes. It ran at its own doses, on flat faces, and is fitted to no case, but wasn't built blind to any. Growth counted, self-limited or not, at any temperature that the paper tried, unless one foreign solid stayed favoured. The figures are rev-vdW-DF2's. Its new cases are too few for a pass. Of 6 processes that grew the metal, it grew it in 3, but all of those are just old cases with one more dose. In 6 that grew an oxide or a nitride, it grew no metal, but nothing else either. For 7 precursors, its temperatures of decomposition were a mean 219 K from the published ones (42% of the absolute temperature; +162 K with its sign), or 120 K (23%; +40 K) if their carbon can become graphite, against 85 K for guessing their median. Many of the published ones are only upper bounds, and one is disputed. On the old cases, which are no test of the changes, it grew the metal in 19 of the 24 that did (RPBE in 4, and rev-vdW-DF2 in 2 if every adsorbate crowds every other), and wrongly in 3 of the 11 that didn't. It was off by 78 K (16%; +58 K) in 18 lowest reported temperatures of growth, against 47 K for guessing, and by 267 K (50%; +255 K) in 8 of decomposition, or 126 K (24%; +37 K) with graphite, against 86 K. Temperatures outside 50 to 650 °C count as those ends, and without graphite 9 of the 15 precursors didn't decompose below 650 °C. Most of the processes that grew the metal burn the ligands of Ru, Rh or Ir, and none confirms the model's growth from a chloride, or of a silicide or an aluminide. The model also missed our pass mark on published processes for Co, Cu, Ni, Pt, W and four nitrides, with no silicide or aluminide among them. They were listed beforehand, but the model was then changed after runs on closely related cycles, and a few weren't calculated. In rev-vdW-DF2 it grew the metal in 13 of 15 that did (7 if every adsorbate crowds every other, and 4 in RPBE), though two of those were only a Cu precursor's own decomposition. The count stayed at 13 until more of nitrogen's steps were added, which made it 14, but that came after these results had been seen, so the gain is no test. It grew the metal in just 2 of 12 more that had been set aside as poorer tests. It grew a conducting nitride in 2 of 10 that did, and only from 450 °C. Of 28 that gave an oxide, another nitride or nothing, it wrongly grew the conductor in 11 (4 with that crowding), and nothing in 14. With O₂ or O₃ as the only co-reactant, all 12 processes of Co, Cu, Ni and W really gave oxides, but it gave the metal in 7. It was off by a mean 122 K (23% of the absolute temperature; +89 K with its sign) in 11 lowest reported temperatures of growth, most of all on the nitrides, against 79 K for guessing their median. In 11 temperatures of decomposition, many only bounds and none on Cu or Ni, it was off by 264 K (51%; +264 K), or 135 K (26%; +84 K) with graphite, against 66 K. Those figures count as 650 °C the 2 that didn't grow below that, and the 7 that didn't decompose (1 with graphite)."], "members": [{"member": "Ir(100)", "note": "The precursor's carbon has no sink in the model's main runs, so any that stays shuts the face, and limits the growth by assumption. A lack of deposition by the precursor alone, or a window's upper end, is therefore no sign that it's stable. In the other limit, if its carbon can also become graphite with no barrier, which may be too easy, the precursor alone first goes on depositing at 250 °C in rev-vdW-DF2. Only bare C atoms and chains become graphite, so any other fragments can jam the face, and delay that by over 100 K. Near or below the simulated amounts of C*, DFT's layers rebuild the face or react, so their saturation is unsure, and a real face may go on reacting.", "rev-vdW-DF2": 0.0, "r²SCAN+rVV10": 0.0, "optB88-vdW": 0.0, "RPBE": 0.0}, {"member": "Ir(111)", "note": "The precursor's carbon has no sink in the model's main runs, so any that stays shuts the face, and limits the growth by assumption. A lack of deposition by the precursor alone, or a window's upper end, is therefore no sign that it's stable. In the other limit, if its carbon can also become graphite with no barrier, which may be too easy, the precursor alone first goes on depositing at 225 °C in rev-vdW-DF2. Only bare C atoms and chains become graphite, so any other fragments can jam the face, and delay that by over 100 K.", "rev-vdW-DF2": 0.0, "r²SCAN+rVV10": 0.0, "optB88-vdW": 0.0, "RPBE": 0.0}, {"member": "Ir(211)", "note": "In the model all sites are alike, and each fragment and top has the best place that was found, so on this face every site can act as the step's edge, and the terraces have no paths of their own. The precursor's carbon has no sink in the model's main runs, so any that stays shuts the face, and limits the growth by assumption. A lack of deposition by the precursor alone, or a window's upper end, is therefore no sign that it's stable. In the other limit, if its carbon can also become graphite with no barrier, which may be too easy, the precursor alone first goes on depositing at 250 °C in rev-vdW-DF2. Only bare C atoms and chains become graphite, so any other fragments can jam the face, and delay that by over 100 K.", "rev-vdW-DF2": 0.0, "r²SCAN+rVV10": 0.0, "optB88-vdW": 0.0, "RPBE": 0.0}, {"member": "IrSi(011)", "note": "Any metal from the precursor by itself grows at this compound face's rates, though it would soon cover the face, so such growth may be false. The precursor's carbon has no sink in the model's main runs, so any that stays shuts the face, and limits the growth by assumption. A lack of deposition by the precursor alone, or a window's upper end, is therefore no sign that it's stable. In the other limit, if its carbon can also become graphite with no barrier, which may be too easy, the precursor alone first goes on depositing at 250 °C in rev-vdW-DF2. Only bare C atoms and chains become graphite, so any other fragments can jam the face, and delay that by over 100 K.", "rev-vdW-DF2": 0.0, "r²SCAN+rVV10": 0.0, "optB88-vdW": 0.0, "RPBE": 0.0}], "agreement": {"margin": 25.0, "all methods but RPBE": {"on_each_member's_sign": {"agree": 0, "disagree": 0, "too_close_to_tell": 4}, "on_each_pair's_order": {"agree": 0, "disagree": 0, "too_close_to_tell": 6}}, "all methods": {"on_each_member's_sign": {"agree": 0, "disagree": 0, "too_close_to_tell": 4}, "on_each_pair's_order": {"agree": 0, "disagree": 0, "too_close_to_tell": 6}}, "r²SCAN+rVV10 against rev-vdW-DF2": {"on_each_member's_sign": {"agree": 0, "disagree": 0, "too_close_to_tell": 4}, "on_each_pair's_order": {"agree": 0, "disagree": 0, "too_close_to_tell": 6}, "mean_difference": 0.0, "mean_absolute_difference_as_percent_of_the_mean_size": null, "mean_absolute_difference_in_changes_between_members_as_percent_of_their_mean_size": null}, "optB88-vdW against rev-vdW-DF2": {"on_each_member's_sign": {"agree": 0, "disagree": 0, "too_close_to_tell": 4}, "on_each_pair's_order": {"agree": 0, "disagree": 0, "too_close_to_tell": 6}, "mean_difference": 0.0, "mean_absolute_difference_as_percent_of_the_mean_size": null, "mean_absolute_difference_in_changes_between_members_as_percent_of_their_mean_size": null}, "RPBE against rev-vdW-DF2": {"on_each_member's_sign": {"agree": 0, "disagree": 0, "too_close_to_tell": 4}, "on_each_pair's_order": {"agree": 0, "disagree": 0, "too_close_to_tell": 6}, "mean_difference": 0.0, "mean_absolute_difference_as_percent_of_the_mean_size": null, "mean_absolute_difference_in_changes_between_members_as_percent_of_their_mean_size": null}}}]}